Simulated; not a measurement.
{"series": "Thermal ALD from [Cu(Me-amd)]2 and Al(C2H5)3", "what_changes": "the film or its face", "about": "These values are gathered from the members' own records, and the series may have further members that aren't given here. A pair of members is compared in the methods that have both. The methods disagree on it if two put it in opposite orders, each by more than any stated margin, and it's otherwise too close to tell if one is within that margin. Signs are counted likewise. A percentage is null where the mean size is within the margin. Agreement between methods doesn't show that they're right.", "quantities": [{"quantity": "the lowest temperature at which the precursor by itself goes on depositing its metal, or a carbide, nitride, oxide or phosphide of it, in K", "methods_and_checks": ["Our own mean-field simulations of thermal ALD on one face of the film, every 25 °C from 50 to 650 °C, with rate constants from plane-wave DFT: rev-vdW-DF2's structures and vibrations, and each functional's single points. Doses are 10 Pa of the precursor for 2 s and 100 Pa of each co-reactant for 10 s. optB88-vdW is close kin to rev-vdW-DF2, and RPBE has no dispersion, which can give a molecule a false barrier to landing. The model has only the film's own surface and buries free carbon only where a quantity says so, so it can miss the decomposition that ends a real window. It assumes that by-products never return, so that an uphill cycle can run, that a dose of Si or B limits itself, and that just one layer of a compound film can react in a cycle, and mixes freely. It also assumes that H and a co-reactant's own species don't crowd the precursor's, though in DFT's layers they do. Many windows rest on that, so a note gives rev-vdW-DF2's value with shared crowding where it differs. Each cycle has its own list of steps, whose choice can change a carbon-bearing precursor's growth hundreds of times, and decide whether there is any. A full layer can jam, since a step's products need their whole size in it, which can give a false lack of growth. Growth can be very sensitive to those sizes: making one residue 7% smaller cut one cycle's a hundredfold, and giving fragments that differ only in H their own sizes, in place of one, moved some onsets by over 200 K, in several functionals alike. Growth counts as the film's where it's near its composition, the precursor doesn't go on depositing with its residues, and no one foreign solid stays favoured, with over one atom a nm² of its foreign elements on the face, through all the doses (in unlimited growth, the precursor's) of the last cycle, or of most of the last ones where they swing. One usually is after some dose, so a real film may be impure. Growth doesn't count as self-limited where a longer dose of the precursor, or of a co-reactant with Al or Zn, was found to raise the deposit steeply, to several layers. All four functionals put every checked deposition from a halide, a carbonyl or RuO4 too far uphill, by about half of its enthalpy's mean size, so a lack of growth, or etching, may be false even where they agree. This model missed our pass mark against published processes (70% of each outcome right, and temperatures within 50 K, better than guessing their median and 75% in order). So did an earlier version, whose cases guided its changes. It ran at its own doses, on flat faces, and is fitted to no case, but wasn't built blind to any. Growth counted, self-limited or not, at any temperature that the paper tried, unless one foreign solid stayed favoured. The figures are rev-vdW-DF2's. Its new cases are too few for a pass. Of 6 processes that grew the metal, it grew it in 3, but all of those are just old cases with one more dose. In 6 that grew an oxide or a nitride, it grew no metal, but nothing else either. For 7 precursors, its temperatures of decomposition were a mean 219 K from the published ones (42% of the absolute temperature; +162 K with its sign), or 120 K (23%; +40 K) if their carbon can become graphite, against 85 K for guessing their median. Many of the published ones are only upper bounds, and one is disputed. On the old cases, which are no test of the changes, it grew the metal in 19 of the 24 that did (RPBE in 4, and rev-vdW-DF2 in 2 if every adsorbate crowds every other), and wrongly in 3 of the 11 that didn't. It was off by 78 K (16%; +58 K) in 18 lowest reported temperatures of growth, against 47 K for guessing, and by 267 K (50%; +255 K) in 8 of decomposition, or 126 K (24%; +37 K) with graphite, against 86 K. Temperatures outside 50 to 650 °C count as those ends, and without graphite 9 of the 15 precursors didn't decompose below 650 °C. Most of the processes that grew the metal burn the ligands of Ru, Rh or Ir, and none confirms the model's growth from a chloride, or of a silicide or an aluminide. The model also missed our pass mark on published processes for Co, Cu, Ni, Pt, W and four nitrides, with no silicide or aluminide among them. They were listed beforehand, but the model was then changed after runs on closely related cycles, and a few weren't calculated. In rev-vdW-DF2 it grew the metal in 13 of 15 that did (7 if every adsorbate crowds every other, and 4 in RPBE), though two of those were only a Cu precursor's own decomposition. The count stayed at 13 until more of nitrogen's steps were added, which made it 14, but that came after these results had been seen, so the gain is no test. It grew the metal in just 2 of 12 more that had been set aside as poorer tests. It grew a conducting nitride in 2 of 10 that did, and only from 450 °C. Of 28 that gave an oxide, another nitride or nothing, it wrongly grew the conductor in 11 (4 with that crowding), and nothing in 14. With O₂ or O₃ as the only co-reactant, all 12 processes of Co, Cu, Ni and W really gave oxides, but it gave the metal in 7. It was off by a mean 122 K (23% of the absolute temperature; +89 K with its sign) in 11 lowest reported temperatures of growth, most of all on the nitrides, against 79 K for guessing their median. In 11 temperatures of decomposition, many only bounds and none on Cu or Ni, it was off by 264 K (51%; +264 K), or 135 K (26%; +84 K) with graphite, against 66 K. Those figures count as 650 °C the 2 that didn't grow below that, and the 7 that didn't decompose (1 with graphite)."], "members": [{"member": "η₂-CuAl(001)", "note": "Any metal from the precursor by itself grows at this compound face's rates, though it would soon cover the face, so such growth may be false. As the precursor lands, a ligand already lets go of much of its hold on the metal, so its binding includes that, and its first barriers aren't those of the whole molecule. Whether a search finds such a form is partly chance, and can make similar precursors' binding differ by over 2 eV. The precursor's carbon has no sink in the model's main runs, so any that stays shuts the face, and limits the growth by assumption. A lack of deposition by the precursor alone, or a window's upper end, is therefore no sign that it's stable. In the other limit, if its carbon can also become graphite with no barrier, which may be too easy, the precursor alone first goes on depositing at 225 °C in rev-vdW-DF2. Only bare C atoms and chains become graphite, so any other fragments can jam the face, and delay that by over 100 K.", "rev-vdW-DF2": 498.0, "r²SCAN+rVV10": 548.0, "optB88-vdW": 498.0, "RPBE": 523.0}, {"member": "θ-CuAl₂(001)", "note": "No temperature can be given in RPBE. With shared crowding, none. Any metal from the precursor by itself grows at this compound face's rates, though it would soon cover the face, so such growth may be false. As the precursor lands, a ligand already lets go of much of its hold on the metal, so its binding includes that, and its first barriers aren't those of the whole molecule. Whether a search finds such a form is partly chance, and can make similar precursors' binding differ by over 2 eV. The precursor's carbon has no sink in the model's main runs, so any that stays shuts the face, and limits the growth by assumption. A lack of deposition by the precursor alone, or a window's upper end, is therefore no sign that it's stable. In the other limit, if its carbon can also become graphite with no barrier, which may be too easy, the precursor alone first goes on depositing at 625 °C in rev-vdW-DF2. Only bare C atoms and chains become graphite, so any other fragments can jam the face, and delay that by over 100 K. Near or below the simulated amounts of Cu* and N*, DFT's layers rebuild the face or react, so their saturation is unsure, and a real face may go on reacting.", "rev-vdW-DF2": 848.0, "r²SCAN+rVV10": 923.0, "optB88-vdW": 873.0}, {"member": "θ-CuAl₂(101)", "note": "With shared crowding, 523 K. Any metal from the precursor by itself grows at this compound face's rates, though it would soon cover the face, so such growth may be false. As the precursor lands, a ligand already lets go of much of its hold on the metal, so its binding includes that, and its first barriers aren't those of the whole molecule. Whether a search finds such a form is partly chance, and can make similar precursors' binding differ by over 2 eV. The precursor's carbon has no sink in the model's main runs, so any that stays shuts the face, and limits the growth by assumption. A lack of deposition by the precursor alone, or a window's upper end, is therefore no sign that it's stable. In the other limit, if its carbon can also become graphite with no barrier, which may be too easy, the precursor alone first goes on depositing at 400 °C in rev-vdW-DF2. Only bare C atoms and chains become graphite, so any other fragments can jam the face, and delay that by over 100 K. Near or below the simulated amounts of Cu*, Me-amd*, C* and N*, DFT's layers rebuild the face or react, so their saturation is unsure, and a real face may go on reacting.", "rev-vdW-DF2": 673.0, "r²SCAN+rVV10": 723.0, "optB88-vdW": 423.0, "RPBE": 523.0}], "agreement": {"margin": 25.0, "all methods but RPBE": {"on_each_member's_sign": {"agree": 3, "disagree": 0}, "on_each_pair's_order": {"agree": 2, "disagree": 1}}, "all methods": {"on_each_member's_sign": {"agree": 3, "disagree": 0}, "on_each_pair's_order": {"agree": 2, "disagree": 1}}, "r²SCAN+rVV10 against rev-vdW-DF2": {"on_each_member's_sign": {"agree": 3, "disagree": 0}, "on_each_pair's_order": {"agree": 3, "disagree": 0}, "mean_difference": 58.3, "mean_absolute_difference_as_percent_of_the_mean_size": 8.7, "mean_absolute_difference_in_changes_between_members_as_percent_of_their_mean_size": 7.1}, "optB88-vdW against rev-vdW-DF2": {"on_each_member's_sign": {"agree": 3, "disagree": 0}, "on_each_pair's_order": {"agree": 2, "disagree": 1}, "mean_difference": -75.0, "mean_absolute_difference_as_percent_of_the_mean_size": 13.6, "mean_absolute_difference_in_changes_between_members_as_percent_of_their_mean_size": 78.6}, "RPBE against rev-vdW-DF2": {"on_each_member's_sign": {"agree": 2, "disagree": 0}, "on_each_pair's_order": {"agree": 0, "disagree": 0, "too_close_to_tell": 1}, "mean_difference": -62.5, "mean_absolute_difference_as_percent_of_the_mean_size": 14.9, "mean_absolute_difference_in_changes_between_members_as_percent_of_their_mean_size": 100.0}}}, {"quantity": "the lowest temperature at which one dose of the precursor by itself leaves a C atom a nm² in broken ligands, in K", "methods_and_checks": ["Our own mean-field simulations of thermal ALD on one face of the film, every 25 °C from 50 to 650 °C, with rate constants from plane-wave DFT: rev-vdW-DF2's structures and vibrations, and each functional's single points. Doses are 10 Pa of the precursor for 2 s and 100 Pa of each co-reactant for 10 s. optB88-vdW is close kin to rev-vdW-DF2, and RPBE has no dispersion, which can give a molecule a false barrier to landing. The model has only the film's own surface and buries free carbon only where a quantity says so, so it can miss the decomposition that ends a real window. It assumes that by-products never return, so that an uphill cycle can run, that a dose of Si or B limits itself, and that just one layer of a compound film can react in a cycle, and mixes freely. It also assumes that H and a co-reactant's own species don't crowd the precursor's, though in DFT's layers they do. Many windows rest on that, so a note gives rev-vdW-DF2's value with shared crowding where it differs. Each cycle has its own list of steps, whose choice can change a carbon-bearing precursor's growth hundreds of times, and decide whether there is any. A full layer can jam, since a step's products need their whole size in it, which can give a false lack of growth. Growth can be very sensitive to those sizes: making one residue 7% smaller cut one cycle's a hundredfold, and giving fragments that differ only in H their own sizes, in place of one, moved some onsets by over 200 K, in several functionals alike. Growth counts as the film's where it's near its composition, the precursor doesn't go on depositing with its residues, and no one foreign solid stays favoured, with over one atom a nm² of its foreign elements on the face, through all the doses (in unlimited growth, the precursor's) of the last cycle, or of most of the last ones where they swing. One usually is after some dose, so a real film may be impure. Growth doesn't count as self-limited where a longer dose of the precursor, or of a co-reactant with Al or Zn, was found to raise the deposit steeply, to several layers. All four functionals put every checked deposition from a halide, a carbonyl or RuO4 too far uphill, by about half of its enthalpy's mean size, so a lack of growth, or etching, may be false even where they agree. This model missed our pass mark against published processes (70% of each outcome right, and temperatures within 50 K, better than guessing their median and 75% in order). So did an earlier version, whose cases guided its changes. It ran at its own doses, on flat faces, and is fitted to no case, but wasn't built blind to any. Growth counted, self-limited or not, at any temperature that the paper tried, unless one foreign solid stayed favoured. The figures are rev-vdW-DF2's. Its new cases are too few for a pass. Of 6 processes that grew the metal, it grew it in 3, but all of those are just old cases with one more dose. In 6 that grew an oxide or a nitride, it grew no metal, but nothing else either. For 7 precursors, its temperatures of decomposition were a mean 219 K from the published ones (42% of the absolute temperature; +162 K with its sign), or 120 K (23%; +40 K) if their carbon can become graphite, against 85 K for guessing their median. Many of the published ones are only upper bounds, and one is disputed. On the old cases, which are no test of the changes, it grew the metal in 19 of the 24 that did (RPBE in 4, and rev-vdW-DF2 in 2 if every adsorbate crowds every other), and wrongly in 3 of the 11 that didn't. It was off by 78 K (16%; +58 K) in 18 lowest reported temperatures of growth, against 47 K for guessing, and by 267 K (50%; +255 K) in 8 of decomposition, or 126 K (24%; +37 K) with graphite, against 86 K. Temperatures outside 50 to 650 °C count as those ends, and without graphite 9 of the 15 precursors didn't decompose below 650 °C. Most of the processes that grew the metal burn the ligands of Ru, Rh or Ir, and none confirms the model's growth from a chloride, or of a silicide or an aluminide. The model also missed our pass mark on published processes for Co, Cu, Ni, Pt, W and four nitrides, with no silicide or aluminide among them. They were listed beforehand, but the model was then changed after runs on closely related cycles, and a few weren't calculated. In rev-vdW-DF2 it grew the metal in 13 of 15 that did (7 if every adsorbate crowds every other, and 4 in RPBE), though two of those were only a Cu precursor's own decomposition. The count stayed at 13 until more of nitrogen's steps were added, which made it 14, but that came after these results had been seen, so the gain is no test. It grew the metal in just 2 of 12 more that had been set aside as poorer tests. It grew a conducting nitride in 2 of 10 that did, and only from 450 °C. Of 28 that gave an oxide, another nitride or nothing, it wrongly grew the conductor in 11 (4 with that crowding), and nothing in 14. With O₂ or O₃ as the only co-reactant, all 12 processes of Co, Cu, Ni and W really gave oxides, but it gave the metal in 7. It was off by a mean 122 K (23% of the absolute temperature; +89 K with its sign) in 11 lowest reported temperatures of growth, most of all on the nitrides, against 79 K for guessing their median. In 11 temperatures of decomposition, many only bounds and none on Cu or Ni, it was off by 264 K (51%; +264 K), or 135 K (26%; +84 K) with graphite, against 66 K. Those figures count as 650 °C the 2 that didn't grow below that, and the 7 that didn't decompose (1 with graphite)."], "members": [{"member": "η₂-CuAl(001)", "note": "None up to 923 K in RPBE. With shared crowding, 498 K. Any metal from the precursor by itself grows at this compound face's rates, though it would soon cover the face, so such growth may be false. As the precursor lands, a ligand already lets go of much of its hold on the metal, so its binding includes that, and its first barriers aren't those of the whole molecule. Whether a search finds such a form is partly chance, and can make similar precursors' binding differ by over 2 eV. The precursor's carbon has no sink in the model's main runs, so any that stays shuts the face, and limits the growth by assumption. A lack of deposition by the precursor alone, or a window's upper end, is therefore no sign that it's stable. In the other limit, if its carbon can also become graphite with no barrier, which may be too easy, the precursor alone first goes on depositing at 225 °C in rev-vdW-DF2. Only bare C atoms and chains become graphite, so any other fragments can jam the face, and delay that by over 100 K.", "rev-vdW-DF2": 523.0, "r²SCAN+rVV10": 573.0, "optB88-vdW": 498.0}, {"member": "θ-CuAl₂(001)", "note": "Perhaps lower in rev-vdW-DF2, r²SCAN+rVV10, optB88-vdW and RPBE. Any metal from the precursor by itself grows at this compound face's rates, though it would soon cover the face, so such growth may be false. As the precursor lands, a ligand already lets go of much of its hold on the metal, so its binding includes that, and its first barriers aren't those of the whole molecule. Whether a search finds such a form is partly chance, and can make similar precursors' binding differ by over 2 eV. The precursor's carbon has no sink in the model's main runs, so any that stays shuts the face, and limits the growth by assumption. A lack of deposition by the precursor alone, or a window's upper end, is therefore no sign that it's stable. In the other limit, if its carbon can also become graphite with no barrier, which may be too easy, the precursor alone first goes on depositing at 625 °C in rev-vdW-DF2. Only bare C atoms and chains become graphite, so any other fragments can jam the face, and delay that by over 100 K. Near or below the simulated amounts of Cu* and N*, DFT's layers rebuild the face or react, so their saturation is unsure, and a real face may go on reacting.", "rev-vdW-DF2": 323.0, "r²SCAN+rVV10": 323.0, "optB88-vdW": 323.0, "RPBE": 323.0}, {"member": "θ-CuAl₂(101)", "note": "Any metal from the precursor by itself grows at this compound face's rates, though it would soon cover the face, so such growth may be false. As the precursor lands, a ligand already lets go of much of its hold on the metal, so its binding includes that, and its first barriers aren't those of the whole molecule. Whether a search finds such a form is partly chance, and can make similar precursors' binding differ by over 2 eV. The precursor's carbon has no sink in the model's main runs, so any that stays shuts the face, and limits the growth by assumption. A lack of deposition by the precursor alone, or a window's upper end, is therefore no sign that it's stable. In the other limit, if its carbon can also become graphite with no barrier, which may be too easy, the precursor alone first goes on depositing at 400 °C in rev-vdW-DF2. Only bare C atoms and chains become graphite, so any other fragments can jam the face, and delay that by over 100 K. Near or below the simulated amounts of Cu*, Me-amd*, C* and N*, DFT's layers rebuild the face or react, so their saturation is unsure, and a real face may go on reacting.", "rev-vdW-DF2": 398.0, "r²SCAN+rVV10": 373.0, "optB88-vdW": 398.0, "RPBE": 448.0}], "agreement": {"margin": 25.0, "all methods but RPBE": {"on_each_member's_sign": {"agree": 3, "disagree": 0}, "on_each_pair's_order": {"agree": 3, "disagree": 0}}, "all methods": {"on_each_member's_sign": {"agree": 3, "disagree": 0}, "on_each_pair's_order": {"agree": 3, "disagree": 0}}, "r²SCAN+rVV10 against rev-vdW-DF2": {"on_each_member's_sign": {"agree": 3, "disagree": 0}, "on_each_pair's_order": {"agree": 3, "disagree": 0}, "mean_difference": 8.33, "mean_absolute_difference_as_percent_of_the_mean_size": 6.0, "mean_absolute_difference_in_changes_between_members_as_percent_of_their_mean_size": 37.5}, "optB88-vdW against rev-vdW-DF2": {"on_each_member's_sign": {"agree": 3, "disagree": 0}, "on_each_pair's_order": {"agree": 3, "disagree": 0}, "mean_difference": -8.33, "mean_absolute_difference_as_percent_of_the_mean_size": 2.0, "mean_absolute_difference_in_changes_between_members_as_percent_of_their_mean_size": 12.5}, "RPBE against rev-vdW-DF2": {"on_each_member's_sign": {"agree": 2, "disagree": 0}, "on_each_pair's_order": {"agree": 1, "disagree": 0}, "mean_difference": 25.0, "mean_absolute_difference_as_percent_of_the_mean_size": 6.9, "mean_absolute_difference_in_changes_between_members_as_percent_of_their_mean_size": 66.7}}}, {"quantity": "the lowest temperature at which the precursor by itself goes on depositing if its carbon can also become graphite with no barrier, in K", "methods_and_checks": ["Our own mean-field simulations of thermal ALD on one face of the film, every 25 °C from 50 to 650 °C, with rate constants from plane-wave DFT: rev-vdW-DF2's structures and vibrations, and each functional's single points. Doses are 10 Pa of the precursor for 2 s and 100 Pa of each co-reactant for 10 s. optB88-vdW is close kin to rev-vdW-DF2, and RPBE has no dispersion, which can give a molecule a false barrier to landing. The model has only the film's own surface and buries free carbon only where a quantity says so, so it can miss the decomposition that ends a real window. It assumes that by-products never return, so that an uphill cycle can run, that a dose of Si or B limits itself, and that just one layer of a compound film can react in a cycle, and mixes freely. It also assumes that H and a co-reactant's own species don't crowd the precursor's, though in DFT's layers they do. Many windows rest on that, so a note gives rev-vdW-DF2's value with shared crowding where it differs. Each cycle has its own list of steps, whose choice can change a carbon-bearing precursor's growth hundreds of times, and decide whether there is any. A full layer can jam, since a step's products need their whole size in it, which can give a false lack of growth. Growth can be very sensitive to those sizes: making one residue 7% smaller cut one cycle's a hundredfold, and giving fragments that differ only in H their own sizes, in place of one, moved some onsets by over 200 K, in several functionals alike. Growth counts as the film's where it's near its composition, the precursor doesn't go on depositing with its residues, and no one foreign solid stays favoured, with over one atom a nm² of its foreign elements on the face, through all the doses (in unlimited growth, the precursor's) of the last cycle, or of most of the last ones where they swing. One usually is after some dose, so a real film may be impure. Growth doesn't count as self-limited where a longer dose of the precursor, or of a co-reactant with Al or Zn, was found to raise the deposit steeply, to several layers. All four functionals put every checked deposition from a halide, a carbonyl or RuO4 too far uphill, by about half of its enthalpy's mean size, so a lack of growth, or etching, may be false even where they agree. This model missed our pass mark against published processes (70% of each outcome right, and temperatures within 50 K, better than guessing their median and 75% in order). So did an earlier version, whose cases guided its changes. It ran at its own doses, on flat faces, and is fitted to no case, but wasn't built blind to any. Growth counted, self-limited or not, at any temperature that the paper tried, unless one foreign solid stayed favoured. The figures are rev-vdW-DF2's. Its new cases are too few for a pass. Of 6 processes that grew the metal, it grew it in 3, but all of those are just old cases with one more dose. In 6 that grew an oxide or a nitride, it grew no metal, but nothing else either. For 7 precursors, its temperatures of decomposition were a mean 219 K from the published ones (42% of the absolute temperature; +162 K with its sign), or 120 K (23%; +40 K) if their carbon can become graphite, against 85 K for guessing their median. Many of the published ones are only upper bounds, and one is disputed. On the old cases, which are no test of the changes, it grew the metal in 19 of the 24 that did (RPBE in 4, and rev-vdW-DF2 in 2 if every adsorbate crowds every other), and wrongly in 3 of the 11 that didn't. It was off by 78 K (16%; +58 K) in 18 lowest reported temperatures of growth, against 47 K for guessing, and by 267 K (50%; +255 K) in 8 of decomposition, or 126 K (24%; +37 K) with graphite, against 86 K. Temperatures outside 50 to 650 °C count as those ends, and without graphite 9 of the 15 precursors didn't decompose below 650 °C. Most of the processes that grew the metal burn the ligands of Ru, Rh or Ir, and none confirms the model's growth from a chloride, or of a silicide or an aluminide. The model also missed our pass mark on published processes for Co, Cu, Ni, Pt, W and four nitrides, with no silicide or aluminide among them. They were listed beforehand, but the model was then changed after runs on closely related cycles, and a few weren't calculated. In rev-vdW-DF2 it grew the metal in 13 of 15 that did (7 if every adsorbate crowds every other, and 4 in RPBE), though two of those were only a Cu precursor's own decomposition. The count stayed at 13 until more of nitrogen's steps were added, which made it 14, but that came after these results had been seen, so the gain is no test. It grew the metal in just 2 of 12 more that had been set aside as poorer tests. It grew a conducting nitride in 2 of 10 that did, and only from 450 °C. Of 28 that gave an oxide, another nitride or nothing, it wrongly grew the conductor in 11 (4 with that crowding), and nothing in 14. With O₂ or O₃ as the only co-reactant, all 12 processes of Co, Cu, Ni and W really gave oxides, but it gave the metal in 7. It was off by a mean 122 K (23% of the absolute temperature; +89 K with its sign) in 11 lowest reported temperatures of growth, most of all on the nitrides, against 79 K for guessing their median. In 11 temperatures of decomposition, many only bounds and none on Cu or Ni, it was off by 264 K (51%; +264 K), or 135 K (26%; +84 K) with graphite, against 66 K. Those figures count as 650 °C the 2 that didn't grow below that, and the 7 that didn't decompose (1 with graphite)."], "members": [{"member": "η₂-CuAl(001)", "note": "Any metal from the precursor by itself grows at this compound face's rates, though it would soon cover the face, so such growth may be false. As the precursor lands, a ligand already lets go of much of its hold on the metal, so its binding includes that, and its first barriers aren't those of the whole molecule. Whether a search finds such a form is partly chance, and can make similar precursors' binding differ by over 2 eV. The precursor's carbon has no sink in the model's main runs, so any that stays shuts the face, and limits the growth by assumption. A lack of deposition by the precursor alone, or a window's upper end, is therefore no sign that it's stable. In the other limit, if its carbon can also become graphite with no barrier, which may be too easy, the precursor alone first goes on depositing at 225 °C in rev-vdW-DF2. Only bare C atoms and chains become graphite, so any other fragments can jam the face, and delay that by over 100 K.", "rev-vdW-DF2": 498.0, "r²SCAN+rVV10": 548.0, "optB88-vdW": 498.0, "RPBE": 523.0}, {"member": "θ-CuAl₂(001)", "note": "No temperature can be given in r²SCAN+rVV10, optB88-vdW and RPBE. With shared crowding, none. Any metal from the precursor by itself grows at this compound face's rates, though it would soon cover the face, so such growth may be false. As the precursor lands, a ligand already lets go of much of its hold on the metal, so its binding includes that, and its first barriers aren't those of the whole molecule. Whether a search finds such a form is partly chance, and can make similar precursors' binding differ by over 2 eV. The precursor's carbon has no sink in the model's main runs, so any that stays shuts the face, and limits the growth by assumption. A lack of deposition by the precursor alone, or a window's upper end, is therefore no sign that it's stable. In the other limit, if its carbon can also become graphite with no barrier, which may be too easy, the precursor alone first goes on depositing at 625 °C in rev-vdW-DF2. Only bare C atoms and chains become graphite, so any other fragments can jam the face, and delay that by over 100 K. Near or below the simulated amounts of Cu* and N*, DFT's layers rebuild the face or react, so their saturation is unsure, and a real face may go on reacting.", "rev-vdW-DF2": 898.0}, {"member": "θ-CuAl₂(101)", "note": "With shared crowding, 523 K. Any metal from the precursor by itself grows at this compound face's rates, though it would soon cover the face, so such growth may be false. As the precursor lands, a ligand already lets go of much of its hold on the metal, so its binding includes that, and its first barriers aren't those of the whole molecule. Whether a search finds such a form is partly chance, and can make similar precursors' binding differ by over 2 eV. The precursor's carbon has no sink in the model's main runs, so any that stays shuts the face, and limits the growth by assumption. A lack of deposition by the precursor alone, or a window's upper end, is therefore no sign that it's stable. In the other limit, if its carbon can also become graphite with no barrier, which may be too easy, the precursor alone first goes on depositing at 400 °C in rev-vdW-DF2. Only bare C atoms and chains become graphite, so any other fragments can jam the face, and delay that by over 100 K. Near or below the simulated amounts of Cu*, Me-amd*, C* and N*, DFT's layers rebuild the face or react, so their saturation is unsure, and a real face may go on reacting.", "rev-vdW-DF2": 673.0, "r²SCAN+rVV10": 723.0, "optB88-vdW": 423.0, "RPBE": 523.0}], "agreement": {"margin": 25.0, "all methods but RPBE": {"on_each_member's_sign": {"agree": 2, "disagree": 0}, "on_each_pair's_order": {"agree": 0, "disagree": 1}}, "all methods": {"on_each_member's_sign": {"agree": 2, "disagree": 0}, "on_each_pair's_order": {"agree": 0, "disagree": 1}}, "r²SCAN+rVV10 against rev-vdW-DF2": {"on_each_member's_sign": {"agree": 2, "disagree": 0}, "on_each_pair's_order": {"agree": 1, "disagree": 0}, "mean_difference": 50.0, "mean_absolute_difference_as_percent_of_the_mean_size": 8.5, "mean_absolute_difference_in_changes_between_members_as_percent_of_their_mean_size": 0.0}, "optB88-vdW against rev-vdW-DF2": {"on_each_member's_sign": {"agree": 2, "disagree": 0}, "on_each_pair's_order": {"agree": 0, "disagree": 1}, "mean_difference": -125.0, "mean_absolute_difference_as_percent_of_the_mean_size": 21.3, "mean_absolute_difference_in_changes_between_members_as_percent_of_their_mean_size": 142.9}, "RPBE against rev-vdW-DF2": {"on_each_member's_sign": {"agree": 2, "disagree": 0}, "on_each_pair's_order": {"agree": 0, "disagree": 0, "too_close_to_tell": 1}, "mean_difference": -62.5, "mean_absolute_difference_as_percent_of_the_mean_size": 14.9, "mean_absolute_difference_in_changes_between_members_as_percent_of_their_mean_size": 100.0}}}, {"quantity": "the width of the film's window of self-limited growth up to 400 °C, in K (25 for each temperature in it)", "methods_and_checks": ["Our own mean-field simulations of thermal ALD on one face of the film, every 25 °C from 50 to 650 °C, with rate constants from plane-wave DFT: rev-vdW-DF2's structures and vibrations, and each functional's single points. Doses are 10 Pa of the precursor for 2 s and 100 Pa of each co-reactant for 10 s. optB88-vdW is close kin to rev-vdW-DF2, and RPBE has no dispersion, which can give a molecule a false barrier to landing. The model has only the film's own surface and buries free carbon only where a quantity says so, so it can miss the decomposition that ends a real window. It assumes that by-products never return, so that an uphill cycle can run, that a dose of Si or B limits itself, and that just one layer of a compound film can react in a cycle, and mixes freely. It also assumes that H and a co-reactant's own species don't crowd the precursor's, though in DFT's layers they do. Many windows rest on that, so a note gives rev-vdW-DF2's value with shared crowding where it differs. Each cycle has its own list of steps, whose choice can change a carbon-bearing precursor's growth hundreds of times, and decide whether there is any. A full layer can jam, since a step's products need their whole size in it, which can give a false lack of growth. Growth can be very sensitive to those sizes: making one residue 7% smaller cut one cycle's a hundredfold, and giving fragments that differ only in H their own sizes, in place of one, moved some onsets by over 200 K, in several functionals alike. Growth counts as the film's where it's near its composition, the precursor doesn't go on depositing with its residues, and no one foreign solid stays favoured, with over one atom a nm² of its foreign elements on the face, through all the doses (in unlimited growth, the precursor's) of the last cycle, or of most of the last ones where they swing. One usually is after some dose, so a real film may be impure. Growth doesn't count as self-limited where a longer dose of the precursor, or of a co-reactant with Al or Zn, was found to raise the deposit steeply, to several layers. All four functionals put every checked deposition from a halide, a carbonyl or RuO4 too far uphill, by about half of its enthalpy's mean size, so a lack of growth, or etching, may be false even where they agree. This model missed our pass mark against published processes (70% of each outcome right, and temperatures within 50 K, better than guessing their median and 75% in order). So did an earlier version, whose cases guided its changes. It ran at its own doses, on flat faces, and is fitted to no case, but wasn't built blind to any. Growth counted, self-limited or not, at any temperature that the paper tried, unless one foreign solid stayed favoured. The figures are rev-vdW-DF2's. Its new cases are too few for a pass. Of 6 processes that grew the metal, it grew it in 3, but all of those are just old cases with one more dose. In 6 that grew an oxide or a nitride, it grew no metal, but nothing else either. For 7 precursors, its temperatures of decomposition were a mean 219 K from the published ones (42% of the absolute temperature; +162 K with its sign), or 120 K (23%; +40 K) if their carbon can become graphite, against 85 K for guessing their median. Many of the published ones are only upper bounds, and one is disputed. On the old cases, which are no test of the changes, it grew the metal in 19 of the 24 that did (RPBE in 4, and rev-vdW-DF2 in 2 if every adsorbate crowds every other), and wrongly in 3 of the 11 that didn't. It was off by 78 K (16%; +58 K) in 18 lowest reported temperatures of growth, against 47 K for guessing, and by 267 K (50%; +255 K) in 8 of decomposition, or 126 K (24%; +37 K) with graphite, against 86 K. Temperatures outside 50 to 650 °C count as those ends, and without graphite 9 of the 15 precursors didn't decompose below 650 °C. Most of the processes that grew the metal burn the ligands of Ru, Rh or Ir, and none confirms the model's growth from a chloride, or of a silicide or an aluminide. The model also missed our pass mark on published processes for Co, Cu, Ni, Pt, W and four nitrides, with no silicide or aluminide among them. They were listed beforehand, but the model was then changed after runs on closely related cycles, and a few weren't calculated. In rev-vdW-DF2 it grew the metal in 13 of 15 that did (7 if every adsorbate crowds every other, and 4 in RPBE), though two of those were only a Cu precursor's own decomposition. The count stayed at 13 until more of nitrogen's steps were added, which made it 14, but that came after these results had been seen, so the gain is no test. It grew the metal in just 2 of 12 more that had been set aside as poorer tests. It grew a conducting nitride in 2 of 10 that did, and only from 450 °C. Of 28 that gave an oxide, another nitride or nothing, it wrongly grew the conductor in 11 (4 with that crowding), and nothing in 14. With O₂ or O₃ as the only co-reactant, all 12 processes of Co, Cu, Ni and W really gave oxides, but it gave the metal in 7. It was off by a mean 122 K (23% of the absolute temperature; +89 K with its sign) in 11 lowest reported temperatures of growth, most of all on the nitrides, against 79 K for guessing their median. In 11 temperatures of decomposition, many only bounds and none on Cu or Ni, it was off by 264 K (51%; +264 K), or 135 K (26%; +84 K) with graphite, against 66 K. Those figures count as 650 °C the 2 that didn't grow below that, and the 7 that didn't decompose (1 with graphite)."], "members": [{"member": "η₂-CuAl(001)", "note": "Any metal from the precursor by itself grows at this compound face's rates, though it would soon cover the face, so such growth may be false. As the precursor lands, a ligand already lets go of much of its hold on the metal, so its binding includes that, and its first barriers aren't those of the whole molecule. Whether a search finds such a form is partly chance, and can make similar precursors' binding differ by over 2 eV. The precursor's carbon has no sink in the model's main runs, so any that stays shuts the face, and limits the growth by assumption. A lack of deposition by the precursor alone, or a window's upper end, is therefore no sign that it's stable. In the other limit, if its carbon can also become graphite with no barrier, which may be too easy, the precursor alone first goes on depositing at 225 °C in rev-vdW-DF2. Only bare C atoms and chains become graphite, so any other fragments can jam the face, and delay that by over 100 K. In rev-vdW-DF2 at 200, 250 and 375 to 400 °C a dose converts or removes nearly all of the main solid in the one layer within reach, so with a deeper reach it might go on.", "rev-vdW-DF2": 0.0, "r²SCAN+rVV10": 0.0, "optB88-vdW": 0.0, "RPBE": 0.0}, {"member": "θ-CuAl₂(001)", "note": "Any metal from the precursor by itself grows at this compound face's rates, though it would soon cover the face, so such growth may be false. As the precursor lands, a ligand already lets go of much of its hold on the metal, so its binding includes that, and its first barriers aren't those of the whole molecule. Whether a search finds such a form is partly chance, and can make similar precursors' binding differ by over 2 eV. The precursor's carbon has no sink in the model's main runs, so any that stays shuts the face, and limits the growth by assumption. A lack of deposition by the precursor alone, or a window's upper end, is therefore no sign that it's stable. In the other limit, if its carbon can also become graphite with no barrier, which may be too easy, the precursor alone first goes on depositing at 625 °C in rev-vdW-DF2. Only bare C atoms and chains become graphite, so any other fragments can jam the face, and delay that by over 100 K. Near or below the simulated amounts of Cu* and N*, DFT's layers rebuild the face or react, so their saturation is unsure, and a real face may go on reacting.", "rev-vdW-DF2": 0.0, "r²SCAN+rVV10": 0.0, "optB88-vdW": 0.0, "RPBE": 0.0}, {"member": "θ-CuAl₂(101)", "note": "Any metal from the precursor by itself grows at this compound face's rates, though it would soon cover the face, so such growth may be false. As the precursor lands, a ligand already lets go of much of its hold on the metal, so its binding includes that, and its first barriers aren't those of the whole molecule. Whether a search finds such a form is partly chance, and can make similar precursors' binding differ by over 2 eV. The precursor's carbon has no sink in the model's main runs, so any that stays shuts the face, and limits the growth by assumption. A lack of deposition by the precursor alone, or a window's upper end, is therefore no sign that it's stable. In the other limit, if its carbon can also become graphite with no barrier, which may be too easy, the precursor alone first goes on depositing at 400 °C in rev-vdW-DF2. Only bare C atoms and chains become graphite, so any other fragments can jam the face, and delay that by over 100 K. Growth counts as self-limited at 300 °C in RPBE, though it's unlimited at a lower temperature. Only thresholds tell the two apart, so it may still rise in step with the dose. At 100 °C in rev-vdW-DF2, where no growth is given, Cu starts to deposit within 200 more cycles, though perhaps not as the pure film. A functional was run so long at one temperature at most, so growth may start late at others too. At 375 °C in rev-vdW-DF2 the cycles don't settle, but swing, and their mean is given. Such swings need the model's uniform layer, and may not be real. In rev-vdW-DF2 at 375 to 400 °C a dose converts or removes nearly all of the main solid in the one layer within reach, so with a deeper reach it might go on. Near or below the simulated amounts of Cu*, Me-amd*, C* and N*, DFT's layers rebuild the face or react, so their saturation is unsure, and a real face may go on reacting.", "rev-vdW-DF2": 0.0, "r²SCAN+rVV10": 0.0, "optB88-vdW": 0.0, "RPBE": 0.0}], "agreement": {"margin": 25.0, "all methods but RPBE": {"on_each_member's_sign": {"agree": 0, "disagree": 0, "too_close_to_tell": 3}, "on_each_pair's_order": {"agree": 0, "disagree": 0, "too_close_to_tell": 3}}, "all methods": {"on_each_member's_sign": {"agree": 0, "disagree": 0, "too_close_to_tell": 3}, "on_each_pair's_order": {"agree": 0, "disagree": 0, "too_close_to_tell": 3}}, "r²SCAN+rVV10 against rev-vdW-DF2": {"on_each_member's_sign": {"agree": 0, "disagree": 0, "too_close_to_tell": 3}, "on_each_pair's_order": {"agree": 0, "disagree": 0, "too_close_to_tell": 3}, "mean_difference": 0.0, "mean_absolute_difference_as_percent_of_the_mean_size": null, "mean_absolute_difference_in_changes_between_members_as_percent_of_their_mean_size": null}, "optB88-vdW against rev-vdW-DF2": {"on_each_member's_sign": {"agree": 0, "disagree": 0, "too_close_to_tell": 3}, "on_each_pair's_order": {"agree": 0, "disagree": 0, "too_close_to_tell": 3}, "mean_difference": 0.0, "mean_absolute_difference_as_percent_of_the_mean_size": null, "mean_absolute_difference_in_changes_between_members_as_percent_of_their_mean_size": null}, "RPBE against rev-vdW-DF2": {"on_each_member's_sign": {"agree": 0, "disagree": 0, "too_close_to_tell": 3}, "on_each_pair's_order": {"agree": 0, "disagree": 0, "too_close_to_tell": 3}, "mean_difference": 0.0, "mean_absolute_difference_as_percent_of_the_mean_size": null, "mean_absolute_difference_in_changes_between_members_as_percent_of_their_mean_size": null}}}]}